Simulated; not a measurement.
{"formula": "Ga2Al2Sb2O9", "space_group": "Pbam", "property": "phonon spectrum", "method": {"name": "harmonic phonons by finite displacements in r²SCAN", "program": "The DFT code for the forces and phonopy 4.13 for the interpolation, with our own scripts for the force constants and sums", "known_error": "In our tests of r²SCAN on insulators without moments, the highest optical frequency at Γ, without any longitudinal shift, was typically 1.3% from the measured one (91 crystals) and the entropy at 298 K 1.2% (62), with nine in ten within about 6 and 4%, but one soft polar mode was 30% too low."}, "notes": ["The force constants are from frozen waves at 8 distinct wavevectors, on a superlattice that is at least 11 Å across.", "The LO–TO splitting is from Born charges and ε∞ found by perturbation theory with r²SCAN.", "The optical frequencies at Γ are without the shift of the longitudinal modes.", "The sums over the modes are given whether or not the crystal survives to each temperature, and leave out anharmonicity and thermal expansion.", "An instability between the calculated wavevectors could be missed, as could a weak one to a uniform strain.", "The Debye temperature is that of a Debye spectrum with the same mean frequency, and can lie far from the usual one, which rests on the sound waves.", "The dispersion's lines are in the reciprocal axes of the conventional cell, and run from Γ up to the wave that doubles the primitive cell. A point with * is interpolated, which is least sure for the lowest branches, and can make a real mode imaginary. At ζ = 0 the longitudinal modes have their shift for that direction.", "Wavevectors q are in the reciprocal axes of the conventional cell.", "The values leave out spin–orbit coupling.", "The remaining notes are on the crystal's structure and ground state.", "The gap in r²SCAN is typically 20 to 30% too narrow, by our tests."], "structure": {"cell": {"a": 7.917, "b": 8.019, "c": 5.738}, "sites": [["Ga", "4g", 0.155, 0.3372, 0], ["Al", "4e", 0, 0, 0.2419], ["Sb", "4h", 0.1801, 0.6673, 0.5], ["O", "2c", 0, 0.5, 0], ["O", "4g", 0.1234, 0.904, 0], ["O", "4h", 0.1365, 0.919, 0.5], ["O", "8i", 0.1399, 0.1956, 0.2581]], "relaxed_in": "r²SCAN", "starting_structure": "a guess, made by putting other elements into another crystal's structure, and relaxing or resizing it with learned potentials"}, "values": {"has_imaginary_modes": false, "highest_frequency_cm-1": 905, "optical_frequencies_at_gamma_cm-1": [83, 97, 97, 102, 103, 113, 124, 129, 130, 132, 136, 147, 162, 164, 168, 171, 174, 180, 186, 196, 204, 211, 221, 227, 228, 237, 248, 249, 249, 270, 281, 282, 289, 307, 315, 320, 332, 340, 341, 353, 384, 387, 389, 392, 393, 403, 406, 414, 415, 440, 453, 466, 483, 484, 490, 494, 500, 506, 508, 518, 531, 539, 552, 555, 563, 580, 603, 605, 610, 613, 621, 635, 636, 642, 650, 654, 657, 707, 710, 731, 732, 753, 758, 808, 827, 886, 890], "highest_longitudinal_frequency_at_gamma_cm-1": 905, "frequencies_at_zone_boundary_cm-1": {"q = (1/2, 0, 0)": [63, 63, 77, 77, 99, 99, 110, 110, 115, 115, 119, 119, 134, 134, 147, 147, 168, 168, 171, 171, 182, 182, 202, 202, 211, 211, 226, 226, 237, 237, 247, 247, 280, 280, 296, 296, 313, 313, 329, 329, 337, 337, 368, 368, 392, 392, 402, 402, 406, 406, 437, 437, 442, 442, 455, 455, 490, 490, 506, 506, 507, 507, 530, 530, 550, 550, 563, 563, 596, 596, 613, 613, 628, 628, 638, 638, 641, 641, 655, 655, 722, 722, 734, 734, 777, 777, 822, 822, 893, 893], "q = (1/2, 1/2, 0)": [68, 68, 73, 73, 83, 83, 92, 92, 120, 120, 133, 133, 136, 136, 156, 156, 179, 179, 180, 180, 184, 184, 186, 186, 221, 221, 222, 222, 239, 239, 247, 247, 277, 277, 295, 295, 297, 297, 334, 334, 335, 335, 374, 374, 389, 389, 408, 408, 409, 409, 437, 437, 443, 443, 444, 444, 480, 480, 509, 509, 518, 518, 546, 546, 549, 549, 567, 567, 582, 582, 613, 613, 623, 623, 634, 634, 644, 644, 650, 650, 726, 726, 740, 740, 788, 788, 809, 809, 891, 891], "q = (0, 1/2, 0)": [73, 73, 75, 75, 77, 77, 101, 101, 122, 122, 124, 124, 137, 137, 146, 146, 180, 180, 180, 180, 185, 185, 192, 192, 195, 195, 229, 229, 256, 256, 256, 256, 267, 267, 292, 292, 314, 314, 330, 330, 337, 337, 383, 383, 391, 391, 394, 394, 405, 405, 437, 437, 443, 443, 449, 449, 473, 473, 506, 506, 538, 538, 540, 540, 552, 552, 554, 554, 611, 611, 612, 612, 627, 627, 641, 641, 647, 647, 648, 648, 717, 717, 740, 740, 760, 760, 818, 818, 897, 897], "q = (0, 0, 1/2)": [74, 77, 82, 94, 100, 111, 114, 114, 119, 122, 131, 135, 136, 142, 146, 146, 152, 174, 175, 182, 185, 192, 204, 207, 209, 214, 214, 230, 233, 252, 282, 284, 303, 310, 310, 311, 312, 315, 334, 335, 359, 368, 369, 370, 387, 398, 400, 406, 406, 407, 410, 442, 443, 444, 453, 454, 459, 467, 472, 477, 500, 505, 516, 523, 527, 551, 567, 572, 581, 595, 601, 617, 634, 639, 646, 655, 663, 679, 684, 701, 711, 717, 719, 742, 752, 767, 805, 822, 883, 886], "q = (0, 1/2, 1/2)": [78, 78, 88, 88, 97, 97, 113, 113, 128, 128, 138, 138, 139, 139, 140, 140, 161, 161, 188, 188, 196, 196, 212, 212, 215, 215, 218, 218, 228, 228, 283, 283, 288, 288, 311, 311, 329, 329, 333, 333, 365, 365, 381, 381, 385, 385, 406, 406, 417, 417, 435, 435, 444, 444, 446, 446, 454, 454, 487, 487, 495, 495, 523, 523, 549, 549, 552, 552, 588, 588, 624, 624, 631, 631, 653, 653, 656, 656, 710, 710, 711, 711, 728, 728, 753, 753, 814, 814, 886, 886], "q = (1/2, 0, 1/2)": [81, 81, 85, 85, 109, 109, 120, 120, 123, 123, 126, 126, 144, 144, 146, 146, 158, 158, 167, 167, 199, 199, 199, 199, 216, 216, 220, 220, 249, 249, 286, 286, 299, 299, 301, 301, 314, 314, 332, 332, 359, 359, 378, 378, 393, 393, 402, 402, 413, 413, 431, 431, 444, 444, 451, 451, 471, 471, 485, 485, 489, 489, 524, 524, 539, 539, 556, 556, 581, 581, 617, 617, 635, 635, 657, 657, 664, 664, 688, 688, 723, 723, 738, 738, 749, 749, 812, 812, 886, 886], "q = (1/2, 1/2, 1/2)": [82, 82, 92, 92, 114, 114, 117, 117, 118, 118, 125, 125, 135, 135, 150, 150, 154, 154, 179, 179, 200, 200, 204, 204, 214, 214, 220, 220, 239, 239, 277, 277, 301, 301, 304, 304, 334, 334, 334, 334, 367, 367, 375, 375, 394, 394, 412, 412, 414, 414, 430, 430, 435, 435, 442, 442, 458, 458, 476, 476, 507, 507, 518, 518, 537, 537, 560, 560, 612, 612, 613, 613, 615, 615, 656, 656, 666, 666, 683, 683, 723, 723, 739, 739, 756, 756, 806, 806, 888, 888]}, "dispersion_cm-1": {"(ζ, 0, 0)": {"ζ = 0": [0, 0, 0, 83, 97, 97, 102, 103, 117, 124, 129, 130, 132, 136, 158, 162, 168, 168, 171, 174, 180, 187, 196, 204, 211, 221, 227, 233, 237, 248, 249, 249, 270, 281, 282, 289, 307, 315, 320, 332, 340, 353, 376, 386, 387, 389, 392, 393, 403, 406, 414, 415, 448, 453, 466, 484, 490, 494, 499, 501, 506, 508, 518, 531, 539, 552, 555, 580, 600, 603, 610, 613, 621, 630, 635, 636, 642, 650, 654, 657, 707, 718, 732, 753, 758, 802, 808, 827, 886, 899], "ζ = 1/4*": [35, 42, 59, 78, 97, 99, 107, 110, 111, 119, 121, 125, 129, 143, 151, 156, 167, 168, 170, 173, 184, 185, 199, 204, 212, 214, 222, 232, 234, 245, 248, 248, 274, 281, 286, 303, 304, 314, 318, 334, 339, 348, 365, 383, 389, 391, 394, 401, 407, 410, 412, 424, 450, 452, 458, 469, 489, 494, 502, 505, 506, 510, 516, 541, 543, 549, 555, 576, 598, 598, 611, 613, 624, 629, 636, 637, 641, 647, 654, 656, 714, 720, 731, 747, 763, 792, 815, 826, 888, 897], "ζ = 1/2": [63, 63, 77, 77, 99, 99, 110, 110, 115, 115, 119, 119, 134, 134, 147, 147, 168, 168, 171, 171, 182, 182, 202, 202, 211, 211, 226, 226, 237, 237, 247, 247, 280, 280, 296, 296, 313, 313, 329, 329, 337, 337, 368, 368, 392, 392, 402, 402, 406, 406, 437, 437, 442, 442, 455, 455, 490, 490, 506, 506, 507, 507, 530, 530, 550, 550, 563, 563, 596, 596, 613, 613, 628, 628, 638, 638, 641, 641, 655, 655, 722, 722, 734, 734, 777, 777, 822, 822, 893, 893]}, "(0, ζ, 0)": {"ζ = 0": [0, 0, 0, 83, 97, 97, 103, 110, 113, 124, 129, 130, 132, 136, 147, 162, 164, 171, 172, 174, 185, 186, 196, 204, 211, 221, 227, 228, 237, 248, 249, 268, 270, 281, 282, 307, 315, 315, 320, 332, 340, 341, 353, 384, 387, 389, 392, 394, 403, 406, 414, 415, 440, 458, 466, 483, 484, 494, 499, 506, 508, 518, 531, 539, 552, 555, 563, 580, 603, 605, 610, 613, 620, 635, 636, 639, 642, 650, 654, 657, 710, 724, 731, 753, 758, 761, 808, 827, 890, 905], "ζ = 1/4*": [40, 42, 57, 79, 80, 96, 101, 112, 114, 120, 129, 131, 136, 139, 141, 156, 169, 175, 176, 180, 185, 188, 190, 198, 204, 212, 222, 239, 241, 247, 256, 266, 269, 274, 284, 302, 311, 316, 322, 334, 338, 339, 368, 383, 385, 389, 394, 402, 403, 411, 414, 422, 442, 454, 455, 475, 476, 480, 506, 507, 518, 527, 536, 543, 550, 552, 562, 571, 605, 611, 613, 613, 617, 635, 637, 639, 644, 648, 652, 654, 713, 722, 733, 748, 758, 761, 811, 824, 892, 902], "ζ = 1/2": [73, 73, 75, 75, 77, 77, 101, 101, 122, 122, 124, 124, 137, 137, 146, 146, 180, 180, 180, 180, 185, 185, 192, 192, 195, 195, 229, 229, 256, 256, 256, 256, 267, 267, 292, 292, 314, 314, 330, 330, 337, 337, 383, 383, 391, 391, 394, 394, 405, 405, 437, 437, 443, 443, 449, 449, 473, 473, 506, 506, 538, 538, 540, 540, 552, 552, 554, 554, 611, 611, 612, 612, 627, 627, 641, 641, 647, 647, 648, 648, 717, 717, 740, 740, 760, 760, 818, 818, 897, 897]}, "(0, 0, ζ)": {"ζ = 0": [0, 0, 0, 83, 97, 102, 103, 113, 118, 124, 129, 130, 132, 136, 147, 162, 164, 168, 171, 180, 186, 194, 196, 204, 211, 221, 227, 228, 237, 249, 249, 251, 270, 281, 282, 289, 315, 320, 320, 332, 340, 341, 353, 384, 387, 389, 392, 393, 403, 406, 414, 415, 440, 453, 476, 483, 484, 490, 494, 499, 506, 508, 531, 539, 552, 555, 563, 574, 580, 603, 605, 610, 619, 621, 635, 636, 650, 654, 657, 707, 710, 731, 732, 753, 758, 763, 808, 827, 886, 890], "ζ = 1/4*": [46, 54, 76, 87, 101, 102, 110, 115, 116, 125, 127, 132, 136, 141, 154, 156, 158, 163, 170, 173, 185, 201, 201, 207, 209, 216, 218, 236, 240, 263, 269, 269, 270, 274, 290, 310, 315, 320, 329, 330, 348, 356, 357, 371, 372, 383, 406, 406, 408, 414, 424, 427, 443, 453, 455, 468, 475, 479, 483, 498, 511, 517, 519, 521, 528, 545, 572, 576, 585, 590, 599, 617, 630, 632, 644, 644, 652, 669, 674, 701, 707, 727, 727, 750, 752, 765, 807, 824, 884, 888], "ζ = 1/2": [74, 77, 82, 94, 100, 111, 114, 114, 119, 122, 131, 135, 136, 142, 146, 146, 152, 174, 175, 182, 185, 192, 204, 207, 209, 214, 214, 230, 233, 252, 282, 284, 303, 310, 310, 311, 312, 315, 334, 335, 359, 368, 369, 370, 387, 398, 400, 406, 406, 407, 410, 442, 443, 444, 453, 454, 459, 467, 472, 477, 500, 505, 516, 523, 527, 551, 567, 572, 581, 595, 601, 617, 634, 639, 646, 655, 663, 679, 684, 701, 711, 717, 719, 742, 752, 767, 805, 822, 883, 886]}}, "density_of_states": {"bin_width_cm-1": 50, "percent_of_modes": [0, 6, 11, 8, 8, 5, 7, 6, 9, 6, 7, 4, 7, 4, 5, 2, 2, 2, 0]}, "mean_frequency_cm-1": 398, "mean_frequency_by_element_cm-1": {"Ga": 257, "Al": 421, "Sb": 168, "O": 475}, "debye_temperature_of_the_mean_frequency_K": 763, "widest_gap_cm-1": 56, "branch_groups": [{"branches": 88, "range_cm-1": [0, 827], "kinetic_energy_percent": {"O": 59, "Al": 14, "Sb": 14, "Ga": 13}}, {"branches": 2, "range_cm-1": [883, 905], "kinetic_energy_percent": {"O": 93}}], "zero_point_energy_meV_per_atom": 74.0, "vibrational_free_energy_meV_per_atom": {"50 K": 74, "100 K": 73, "200 K": 64, "298 K": 50, "600 K": -30, "1000 K": -190}, "vibrational_entropy_J_per_K_mol_atoms": {"50 K": 1.1, "100 K": 4.2, "200 K": 11.3, "298 K": 17.7, "600 K": 32.2, "1000 K": 44.2}, "isochoric_heat_capacity_J_per_K_mol_atoms": {"50 K": 2.5, "100 K": 6.9, "200 K": 13.9, "298 K": 18.1, "600 K": 22.7, "1000 K": 24.1}, "isochoric_specific_heat_at_298_K_J_per_g_K": 0.467, "mean_on_site_force_constant_N_per_m": {"Ga": 366, "Al": 315, "Sb": 307, "O": 256}, "rms_displacement_along_one_axis_at_298_K_Å": {"Ga": 0.064, "Al": 0.064, "Sb": 0.068, "O": 0.088}, "rms_displacement_along_one_axis_at_0_K_Å": {"Ga": 0.036, "Al": 0.043, "Sb": 0.033, "O": 0.056}, "rms_displacement_by_axis_at_298_K_Å": {"Ga": {"a": 0.064, "b": 0.064, "c": 0.064}, "Al": {"a": 0.067, "b": 0.066, "c": 0.058}, "Sb": {"a": 0.066, "b": 0.066, "c": 0.072}, "O": {"a": 0.087, "b": 0.084, "c": 0.094}}}, "ground_state": {"method": "r²SCAN", "program": "dft", "energy_above_hull_meV_per_atom": 0, "magnetic_order": "none"}, "notes_on_the_results": {"notes": ["The zone's boundary is listed only where a wave doubles the cell. The softest mode there has 46% of its kinetic energy on Sb, 27% on O and 21% on Ga, and moves the atoms mostly along c. O moves furthest."]}, "run_times": {"this_property": ["r²SCAN single point (30 atoms, 64 k-points): 42 s on 4 vCPUs (AMD EPYC).", "r²SCAN single point, 121 runs: from 17 s (30 atoms, 64 k-points) to 54 s (60 atoms, 32 k-points) on 16 vCPUs (AMD EPYC), summing to 64 min.", "r²SCAN DFPT permittivity and Born charges with their ground state (30 atoms, 24 k-points, further k-points of its own for the field's response): 19 s on 16 vCPUs (AMD EPYC).", "phonopy, phonon spectrum and thermal properties from given force constants (30 atoms): 7 s on 4 vCPUs (AMD EPYC).", "phonopy, phonon density of states from given force constants (30 atoms): 3 s on 4 vCPUs (AMD EPYC).", "phonopy, phonon dispersion from given force constants (30 atoms): 2 s on 4 vCPUs (AMD EPYC).", "Together these used 17 vCPU-hours."]}}